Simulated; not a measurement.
{"material": "C2/c Pd₅B₂(100) on Fm-3m PbF₂(111)", "family": "metals on semiconductors and insulators", "design": {"substrate": "PbF2", "film": "Pd5B2", "fit": 1}, "method": "One abrupt interface between two stoichiometric slabs in vacuum, at 0 K, with the film strained to the substrate. Indices are on the axes of each space group's standard setting. Each crystal was relaxed beforehand in r²SCAN+rVV10 in VASP. The learned potential PET-MAD ranked its faces and endings, and with D3 chose the arrangement, and but for magnetic metals and some other magnets set the film's thinning and inner displacements and each slab's far face, which DFT holds as they are. r²SCAN+rVV10 in our DFT code (PAW, 480 eV, dipole correction) relaxed up to 6 Å on each side of the interface, and the same atoms of each slab alone, for up to three pairs of endings. The values are those of the pair with the highest work of separation less the cost of its two cuts, which is the potential's less what the bare slabs gain in DFT. Band edges are those of the unstrained bulk crystals in HSE06, plus any spin–orbit shift, lined up by the atoms' potentials in each slab's middle, and followed to the interface along any field there. The spin–orbit shifts of PbF₂ are HSE06's own, on that build. They're how far the whole zone's edges move, against the mean potential, when the coupling is turned on.", "check_against_measurements": {"summary": "The barriers were compared with published measurements on 249 pairs, whatever face was measured and with a pair's two barriers related by its measured gap, and were 0.45 eV off for electrons and 0.53 for holes (root mean square), with the largest misses on wide gaps. Their differences between two substrates under one metal beat predicting none, though for electrons only narrowly without the gaps of over 5 eV, but those between two metals on one substrate didn't: they were 0.44 eV off against 0.38, though 70% of those measured at 0.2 eV or more had the right sign. The works were compared with those of 62 pairs, mostly from liquid drops on ceramics or glass and then raised by 28% (the median by which the solid metals' calculated surface energies exceed their liquids' measured surface tensions), and were 0.76 J/m² too high on average, most of all on nitrides, SiC and diamond, and their differences were worse than predicting none (1.04 against 0.54 J/m²). The dipole is unchecked. Where two metals' barriers were calculated to differ by 0.65 eV or more, the measured difference was typically a third of that, so a ranking of metals is the calculation's, and may not hold in real contacts. The 25 electron barriers that were calculated at 0.6 eV or less, with 1.5 eV or more for holes, were 0.5 eV too low on average. About a fifth of the library was added after this comparison: most of its magnets, ordered alloys and semimetals, every crystal of over 24 atoms, and those with Pr, Nd or a noble gas. Eleven electron barriers with those metals, seven of them Cr's, were then 0.77 eV off, or 0.43 without Cr on BN, which was 2.2 eV too low. Three more were stopped unfinished.", "properties": {"electron barrier": {"bar": "missed, with an error in a change of substrate of 0.63 eV, against a bar of 0.40 and 1.31 for predicting no change", "least_change_taken_as_resolved": "0.65 eV"}, "hole barrier": {"bar": "missed, with an error in a change of substrate of 0.80 eV, against a bar of 0.40 and 1.71 for predicting no change", "least_change_taken_as_resolved": "0.8 eV"}}, "failed": {"a barrier's change between two metals on one substrate": "an error of 0.44 eV, against a bar of 0.40 and 0.38 for predicting no change", "work of separation": "an error in a change of 1.04 J/m², against a bar of 0.45 and 0.54 for predicting no change"}}, "known_limit": "Against measurements of liquid metals on crystals with a gap, this method's works of separation did worse than predicting no change. They are those of ideal, clean faces, and can be many times the measured ones, above all on diamond, SiC and nitrides. Our DFT code often warns that a k-mesh, which is shifted off Γ, lacks the crystal's symmetry. For 107 bulk crystals with that warning, the HSE06 gaps were within 0.1 eV of VASP's. Its effect on the slabs is untested.", "warnings": ["Nothing tests how far the two crystals would react in time, or whether this interface could be grown. Other faces, endings or oxygen contents can give very different values."], "caution": "Some of these results are doubtful; see the notes after them.", "substrate": {"formula": "PbF2", "space_group": "Fm-3m", "lattice_lengths_A": [5.894, 5.894, 5.894], "face": "(111)", "cells_in_the_ending": 1, "outer_planes_before_relaxing": "F, Pb at 0.9 Å, F at 1.7 Å", "on_the_relaxed_bare_face": "each element's outermost atom lies at a depth of 0.0 Å for F and 0.7 Å for Pb", "hse06_gap_eV": 5.32, "r2scan_rvv10_gap_without_spin_orbit_coupling_eV": 4.88, "spin_orbit_coupling_included": true, "bare_ionisation_energy_eV": 7.56, "bare_electron_affinity_eV": 2.24}, "film": {"formula": "Pd5B2", "space_group": "C2/c", "lattice_lengths_A": [12.818, 4.963, 5.477], "face": "(100)", "cells_in_the_ending": 1, "outer_planes_before_relaxing": "Pd₂, Pd₂B₂ at 1.3 Å, Pd₂ at 2.7 Å", "on_the_relaxed_bare_face": "each element's outermost atom lies at a depth of 0.0 Å for Pd and 1.3 Å for B", "note": "The lattice lengths are the unstrained crystal's, and the bare levels the strained film's.", "bare_work_function_eV": 4.41}, "fit": "4 cells of Pd₅B₂(100) on 7 of PbF₂(111), with [02-1] along [2-31], in 105.3 Å² and 238 atoms; the film is strained by +0.7% and −3.8% in the plane and +2.5% along its normal", "values": {"electron_barrier_eV": 1.88, "hole_barrier_eV": 3.45, "work_of_separation_J_per_m2": 0.87, "shortest_distance_across_A": 2.26, "interface_dipole_eV": 0.3}, "standard_errors": {"electron_barrier_eV": 0.06, "hole_barrier_eV": 0.06, "interface_dipole_eV": 0.04}, "definitions": {"electron_barrier_eV": "The substrate's conduction edge less the Fermi level.", "hole_barrier_eV": "The Fermi level less the substrate's valence edge.", "work_of_separation_J_per_m2": "The energy to part the interface into two relaxed slabs, with the film still strained.", "shortest_distance_across_A": "The shortest distance between an atom of the substrate and one of the film.", "interface_dipole_eV": "How far joining raises the film's levels against the substrate's, from where a common vacuum level puts them.", "standard_errors": "Rough allowances for tied endings, a field in a slab, charge in r²SCAN's bands or a semimetal's gap on the k-mesh. They aren't statistical, and leave out the method's own error."}, "search": ["the learned potential PET-MAD, with D3's dispersion, relaxed 96 placings of 3 pairs of endings, and has a work of separation of 0.91 J/m² for this one", "PbF₂ ends, before relaxing and in one cell of its face, in F, Pb at 0.9 Å, F at 1.7 Å", "Pd₅B₂ ends, before relaxing and in one cell of its face, in Pd₂, Pd₂B₂ at 1.3 Å, Pd₂ at 2.7 Å"], "other_endings": ["in the same DFT with Pd₅B₂ ending in Pd₂, Pd₂B₂ at 1.4 Å, Pd₂ at 2.7 Å, which ranks 0.04 J/m² behind: electron barrier 1.77 eV, hole barrier 3.56 eV, dipole +0.22 eV and work of separation 0.87 J/m², with a bare work function of 4.22 eV for Pd₅B₂ and Pd–F nearest across (its joined cell's furthest atom, of F, moved 0.45 Å)", "in the same DFT with Pd₅B₂ ending in Pd₂B₂, Pd₂ at 1.5 Å, Pd₂ at 2.4 Å, which ranks 0.13 J/m² behind: electron barrier 1.98 eV, hole barrier 3.34 eV, dipole +0.67 eV and work of separation 0.75 J/m², with a bare work function of 4.89 eV for Pd₅B₂ and B–F nearest across (its joined cell's furthest atom, of F, moved 0.90 Å)", "another pair of endings ties with the first, in this ranking or in the potential's alone, so its values could have come first"], "bonding": "shortest distance across 2.26 Å (Pd–F, the film's atom first); contacts within 1.17 times their covalent radii and 0.7 Å of both atoms' shortest: Pd–F 3.8 per nm² at 2.26–2.28 Å, Pd–Pb 2.8 per nm² at 2.85–3.19 Å", "structure": {"cell_A": [[-2.084, 10.827, 0.0], [-8.335, -7.218, 0.0], [0.0, 0.0, 46.08]], "symbols": "F Pb F F Pb F F Pb F F Pb F F Pb F F Pb F F Pb F F Pb F F Pb F F Pb F F Pb F F Pb F F Pb F F Pb F F Pb F F Pb F F Pb F F Pb F F Pb F F Pb F F Pb F F Pb F F Pb F F Pb F F Pb F F Pb F F Pb F F Pb F F Pb F F Pb F F Pb F F Pb F F Pb F F Pb F F Pb F F Pb F F Pb F F Pb F F Pb F F Pb F F Pb F F Pb F Pd Pd B B Pd Pd Pd Pd B B Pd Pd Pd Pd Pd Pd B B Pd Pd Pd Pd B B Pd Pd Pd Pd Pd Pd B B Pd Pd Pd Pd B B Pd Pd Pd Pd Pd Pd B B Pd Pd Pd Pd B B Pd Pd Pd Pd Pd Pd B B Pd Pd Pd Pd B B Pd Pd Pd Pd Pd Pd B B Pd Pd Pd Pd B B Pd Pd Pd Pd Pd Pd B B Pd Pd Pd Pd B B Pd Pd Pd Pd Pd Pd B B Pd Pd Pd Pd B B Pd Pd Pd Pd", "substrate_atoms": 126, "positions_from_the_learned_potential_A": [[-6.25, -3.6, 7.04], [-4.17, -2.4, 7.7], [-6.25, -1.2, 8.63], [-4.17, -2.4, 10.16], [-6.25, -1.2, 11.09], [-6.25, -3.61, 11.96], [-6.25, -1.2, 13.66], [-6.25, -3.61, 14.51], [-4.17, -2.41, 15.36], [-6.25, -3.61, 17.06], [-4.17, -2.41, 17.91], [-6.25, -1.2, 18.76], [-4.17, -2.41, 20.46], [-6.26, -1.2, 21.29], [-6.25, -3.61, 22.21], [-6.24, -1.2, 23.82], [-6.17, -3.52, 24.74], [-4.21, -2.3, 25.53], [-8.34, 0.01, 7.04], [-6.26, 1.21, 7.7], [-8.34, 2.41, 8.63], [-6.25, 1.21, 10.16], [-8.34, 2.41, 11.09], [-8.34, -0.0, 11.96], [-8.34, 2.41, 13.66], [-8.34, -0.0, 14.51], [-6.25, 1.2, 15.36], [-8.34, -0.0, 17.06], [-6.25, 1.2, 17.91], [-8.34, 2.41, 18.76], [-6.25, 1.2, 20.46], [-8.35, 2.4, 21.31], [-8.35, -0.01, 22.22], [-8.32, 2.4, 23.82], [-8.34, -0.06, 24.67], [-6.26, 1.25, 25.27], [-4.17, 0.01, 7.04], [-2.09, 1.21, 7.7], [-4.17, 2.41, 8.63], [-2.08, 1.21, 10.16], [-4.17, 2.41, 11.09], [-4.17, 0.0, 11.96], [-4.17, 2.41, 13.66], [-4.17, -0.0, 14.51], [-2.08, 1.2, 15.36], [-4.17, -0.0, 17.06], [-2.08, 1.2, 17.91], [-4.17, 2.41, 18.76], [-2.08, 1.2, 20.46], [-4.17, 2.41, 21.28], [-4.16, 0.01, 22.15], [-4.13, 2.44, 23.83], [-4.11, 0.08, 24.66], [-2.05, 1.08, 25.53], [-6.25, 3.62, 7.04], [-4.17, 4.82, 7.7], [-6.25, 6.02, 8.63], [-4.17, 4.82, 10.16], [-6.25, 6.02, 11.09], [-6.25, 3.61, 11.96], [-6.25, 6.02, 13.66], [-6.25, 3.61, 14.51], [-4.17, 4.81, 15.36], [-6.25, 3.61, 17.06], [-4.17, 4.81, 17.91], [-6.25, 6.02, 18.76], [-4.17, 4.81, 20.46], [-6.26, 6.03, 21.3], [-6.25, 3.63, 22.25], [-6.26, 6.06, 23.85], [-6.29, 3.63, 24.68], [-4.2, 4.79, 25.46], [-8.34, -7.21, 7.04], [-8.34, 4.82, 7.7], [-8.34, -4.81, 8.63], [-8.33, 4.82, 10.16], [-8.34, -4.81, 11.09], [-0.0, 0.0, 11.96], [-8.34, -4.81, 13.66], [-0.0, 0.0, 14.51], [-8.34, 4.81, 15.36], [-0.0, 0.0, 17.06], [-8.34, 4.81, 17.91], [-8.34, -4.81, 18.76], [-8.34, 4.81, 20.46], [-8.33, -4.8, 21.3], [-0.01, -0.01, 22.24], [-8.38, -4.84, 23.85], [-10.41, 3.62, 24.7], [-8.37, 4.8, 25.33], [-2.08, 3.62, 7.04], [-8.34, -2.4, 7.7], [-2.08, 6.02, 8.63], [-8.33, -2.4, 10.16], [-2.09, 6.02, 11.09], [-2.08, 3.61, 11.96], [-2.08, 6.02, 13.66], [-2.08, 3.61, 14.51], [-8.34, -2.41, 15.36], [-2.08, 3.61, 17.06], [-8.34, -2.41, 17.91], [-2.08, 6.02, 18.76], [-8.34, -2.41, 20.46], [-2.1, 6.01, 21.32], [-2.07, 3.6, 22.19], [-2.1, 5.93, 23.85], [-2.04, 3.53, 24.67], [-8.32, -2.42, 25.4], [-4.17, 7.22, 7.04], [-2.09, 8.43, 7.7], [-2.08, -1.2, 8.63], [-2.08, 8.42, 10.16], [-2.09, -1.2, 11.09], [-4.17, 7.22, 11.96], [-2.08, -1.2, 13.66], [-4.17, 7.22, 14.51], [-2.08, 8.42, 15.36], [-4.17, 7.22, 17.06], [-2.08, 8.42, 17.91], [-2.08, -1.2, 18.76], [-2.08, 8.42, 20.46], [-2.09, -1.2, 21.3], [-4.17, 7.21, 22.28], [-2.13, -1.23, 23.84], [-4.23, 7.24, 24.74], [-2.11, 8.35, 25.22], [-1.74, 0.79, 39.04], [-3.99, 2.71, 39.04], [-3.74, 0.75, 38.54], [-8.67, -5.04, 38.53], [-5.6, 0.64, 37.7], [-1.72, 3.42, 37.71], [-3.2, 1.42, 36.5], [-0.32, 1.32, 36.5], [-4.87, 1.47, 35.21], [-1.66, 2.32, 35.2], [-1.8, -0.66, 35.1], [-3.14, 3.89, 35.1], [-0.29, 1.23, 33.79], [-3.12, 1.47, 33.8], [-1.61, 3.39, 32.58], [-5.5, 0.59, 32.58], [-3.75, 3.04, 32.31], [-1.75, 0.38, 32.32], [-0.24, 1.18, 31.08], [-3.05, 1.47, 31.08], [-3.08, 4.02, 30.11], [-1.83, -0.8, 30.06], [-7.86, -5.0, 28.68], [-3.12, 0.22, 28.69], [-1.71, 1.8, 28.63], [-4.57, 1.87, 28.6], [-1.73, -0.72, 27.34], [-3.02, 3.99, 27.43], [-5.39, 7.11, 39.04], [-5.56, -1.8, 39.04], [-5.31, -3.76, 38.54], [-3.98, 8.49, 38.53], [-7.16, -3.87, 37.7], [-3.29, -1.09, 37.71], [-4.77, -3.09, 36.5], [-3.97, 7.64, 36.5], [-6.43, -3.04, 35.21], [-3.22, -2.19, 35.2], [-5.44, 5.66, 35.1], [-4.7, -0.62, 35.1], [-3.93, 7.55, 33.79], [-4.69, -3.04, 33.8], [-3.17, -1.12, 32.57], [-7.06, -3.92, 32.57], [-5.3, -1.47, 32.32], [-5.4, 6.69, 32.32], [-3.89, 7.51, 31.08], [-4.62, -3.05, 31.08], [-4.64, -0.5, 30.1], [-5.48, 5.51, 30.09], [-3.16, 8.57, 28.62], [-6.74, 6.5, 28.67], [-3.23, -2.75, 28.64], [-6.13, -2.64, 28.64], [-5.37, 5.53, 27.39], [-4.56, -0.7, 27.41], [-8.51, -1.92, 39.04], [-2.43, 7.23, 39.04], [-2.18, 5.26, 38.54], [-7.1, -0.53, 38.53], [-4.04, 5.15, 37.7], [-8.49, 0.71, 37.71], [-1.64, 5.93, 36.5], [-7.09, -1.38, 36.5], [-3.3, 5.98, 35.21], [-8.43, -0.39, 35.2], [-8.57, -3.37, 35.1], [-9.91, 1.19, 35.1], [-7.06, -1.48, 33.79], [-1.56, 5.98, 33.8], [-8.38, 0.68, 32.57], [-3.94, 5.1, 32.58], [-2.18, 7.55, 32.33], [-8.53, -2.33, 32.31], [-7.01, -1.53, 31.07], [-1.49, 6.0, 31.07], [-9.87, 1.33, 30.04], [-8.61, -3.51, 30.09], [-6.29, -0.55, 28.73], [-1.55, 4.73, 28.72], [-8.48, -0.93, 28.62], [-2.99, 6.47, 28.63], [-8.49, -3.49, 27.38], [-9.75, 1.3, 27.35], [-6.95, 2.59, 39.04], [-9.2, 4.52, 39.04], [-8.95, 2.55, 38.54], [-5.54, 3.98, 38.53], [-2.48, 9.66, 37.7], [-6.93, 5.22, 37.71], [-8.41, 3.22, 36.5], [-5.53, 3.13, 36.5], [-10.08, 3.27, 35.21], [-6.87, 4.12, 35.2], [-7.01, 1.14, 35.1], [-6.26, -5.13, 35.1], [-5.5, 3.03, 33.79], [-8.33, 3.28, 33.8], [-6.82, 5.19, 32.57], [-2.37, 9.62, 32.56], [-8.95, 4.85, 32.31], [-6.96, 2.19, 32.32], [-5.45, 2.98, 31.06], [-8.27, 3.27, 31.07], [-6.21, -5.01, 30.07], [-7.05, 0.99, 30.07], [-4.74, 3.96, 28.76], [-8.31, 1.99, 28.68], [-6.91, 3.56, 28.61], [-9.78, 3.74, 28.62], [-6.9, 0.97, 27.39], [-6.13, -5.11, 27.37]], "relaxed_positions_A": [[-6.25, -3.6, 7.04], [-4.17, -2.4, 7.7], [-6.25, -1.2, 8.63], [-4.17, -2.4, 10.16], [-6.25, -1.2, 11.09], [-6.25, -3.61, 11.96], [-6.25, -1.2, 13.66], [-6.25, -3.61, 14.51], [-4.17, -2.41, 15.36], [-6.25, -3.61, 17.06], [-4.17, -2.41, 17.91], [-6.25, -1.2, 18.76], [-4.17, -2.41, 20.46], [-6.25, -1.21, 21.3], [-6.25, -3.62, 22.17], [-6.28, -1.22, 23.79], [-6.18, -3.54, 24.72], [-4.21, -2.35, 25.34], [-8.34, 0.01, 7.04], [-6.26, 1.21, 7.7], [-8.34, 2.41, 8.63], [-6.25, 1.21, 10.16], [-8.34, 2.41, 11.09], [-8.34, 0.0, 11.96], [-8.34, 2.41, 13.66], [-8.34, 0.0, 14.51], [-6.25, 1.2, 15.36], [-8.34, 0.0, 17.06], [-6.25, 1.2, 17.91], [-8.34, 2.41, 18.76], [-6.25, 1.2, 20.46], [-8.35, 2.4, 21.33], [-8.35, -0.01, 22.2], [-8.35, 2.41, 23.81], [-8.35, -0.08, 24.67], [-6.28, 1.24, 25.16], [-4.17, 0.01, 7.04], [-2.09, 1.21, 7.7], [-4.17, 2.41, 8.63], [-2.08, 1.21, 10.16], [-4.17, 2.41, 11.09], [-4.17, 0.0, 11.96], [-4.17, 2.41, 13.66], [-4.17, 0.0, 14.51], [-2.08, 1.2, 15.36], [-4.17, 0.0, 17.06], [-2.08, 1.2, 17.91], [-4.17, 2.41, 18.76], [-2.08, 1.2, 20.46], [-4.17, 2.41, 21.3], [-4.16, 0.01, 22.15], [-4.14, 2.42, 23.8], [-4.13, 0.06, 24.64], [-2.09, 1.09, 25.4], [-6.25, 3.62, 7.04], [-4.17, 4.82, 7.7], [-6.25, 6.02, 8.63], [-4.17, 4.82, 10.16], [-6.25, 6.02, 11.09], [-6.25, 3.61, 11.96], [-6.25, 6.02, 13.66], [-6.25, 3.61, 14.51], [-4.17, 4.81, 15.36], [-6.25, 3.61, 17.06], [-4.17, 4.81, 17.91], [-6.25, 6.02, 18.76], [-4.17, 4.81, 20.46], [-6.26, 6.02, 21.32], [-6.26, 3.63, 22.25], [-6.26, 6.05, 23.83], [-6.3, 3.62, 24.7], [-4.22, 4.8, 25.36], [-8.34, -7.21, 7.04], [-8.34, 4.82, 7.7], [-8.34, -4.81, 8.63], [-8.33, 4.82, 10.16], [-8.34, -4.81, 11.09], [0.0, 0.0, 11.96], [-8.34, -4.81, 13.66], [0.0, 0.0, 14.51], [-8.34, 4.81, 15.36], [0.0, 0.0, 17.06], [-8.34, 4.81, 17.91], [-8.34, -4.81, 18.76], [-8.34, 4.81, 20.46], [-8.33, -4.82, 21.32], [-0.01, -0.02, 22.23], [-8.41, -4.86, 23.81], [-10.41, 3.61, 24.71], [-8.38, 4.8, 25.25], [-2.08, 3.62, 7.04], [-8.34, -2.4, 7.7], [-2.08, 6.02, 8.63], [-8.33, -2.4, 10.16], [-2.09, 6.02, 11.09], [-2.08, 3.61, 11.96], [-2.08, 6.02, 13.66], [-2.08, 3.61, 14.51], [-8.34, -2.41, 15.36], [-2.08, 3.61, 17.06], [-8.34, -2.41, 17.91], [-2.08, 6.02, 18.76], [-8.34, -2.41, 20.46], [-2.1, 6.01, 21.34], [-2.08, 3.59, 22.16], [-2.1, 5.92, 23.82], [-2.06, 3.52, 24.66], [-8.35, -2.44, 25.3], [-4.17, 7.22, 7.04], [-2.09, 8.43, 7.7], [-2.08, -1.2, 8.63], [-2.08, 8.42, 10.16], [-2.09, -1.2, 11.09], [-4.17, 7.22, 11.96], [-2.08, -1.2, 13.66], [-4.17, 7.22, 14.51], [-2.08, 8.42, 15.36], [-4.17, 7.22, 17.06], [-2.08, 8.42, 17.91], [-2.08, -1.2, 18.76], [-2.08, 8.42, 20.46], [-2.08, -1.21, 21.32], [-4.17, 7.22, 22.27], [-2.13, -1.22, 23.81], [-4.22, 7.25, 24.74], [-2.1, 8.35, 25.12], [-1.71, 0.79, 39.01], [-3.96, 2.72, 39.01], [-3.71, 0.75, 38.51], [-8.63, -5.04, 38.5], [-5.57, 0.64, 37.67], [-1.69, 3.42, 37.68], [-3.17, 1.42, 36.47], [-0.29, 1.33, 36.47], [-4.83, 1.47, 35.18], [-1.63, 2.32, 35.17], [-1.76, -0.66, 35.07], [-3.1, 3.89, 35.07], [-0.25, 1.23, 33.76], [-3.09, 1.47, 33.77], [-1.58, 3.39, 32.53], [-5.47, 0.6, 32.53], [-3.71, 3.05, 32.26], [-1.72, 0.38, 32.27], [-0.23, 1.23, 31.04], [-3.07, 1.45, 31.04], [-3.07, 4.01, 30.05], [-1.81, -0.76, 30.01], [-7.85, -4.98, 28.63], [-3.11, 0.28, 28.66], [-1.7, 1.84, 28.61], [-4.58, 1.88, 28.58], [-1.73, -0.68, 27.3], [-3.02, 3.99, 27.38], [-5.36, 7.11, 39.01], [-5.52, -1.79, 39.01], [-5.27, -3.76, 38.51], [-3.94, 8.5, 38.5], [-7.13, -3.87, 37.67], [-3.25, -1.09, 37.68], [-4.73, -3.09, 36.47], [-3.94, 7.64, 36.47], [-6.4, -3.04, 35.18], [-3.19, -2.19, 35.17], [-5.41, 5.66, 35.07], [-4.67, -0.62, 35.07], [-3.9, 7.55, 33.76], [-4.65, -3.04, 33.77], [-3.14, -1.12, 32.52], [-7.03, -3.92, 32.52], [-5.27, -1.46, 32.26], [-5.36, 6.69, 32.27], [-3.88, 7.55, 31.04], [-4.63, -3.07, 31.04], [-4.64, -0.52, 30.04], [-5.45, 5.55, 30.02], [-3.16, 8.58, 28.57], [-6.75, 6.55, 28.62], [-3.23, -2.71, 28.6], [-6.14, -2.63, 28.61], [-5.39, 5.56, 27.33], [-4.56, -0.66, 27.37], [-8.48, -1.91, 39.01], [-2.4, 7.23, 39.01], [-2.15, 5.26, 38.51], [-7.07, -0.53, 38.5], [-4.01, 5.15, 37.67], [-8.46, 0.71, 37.68], [-1.61, 5.93, 36.47], [-7.06, -1.38, 36.47], [-3.27, 5.98, 35.18], [-8.4, -0.39, 35.17], [-8.54, -3.36, 35.07], [-9.88, 1.19, 35.07], [-7.03, -1.47, 33.76], [-1.53, 5.98, 33.77], [-8.35, 0.68, 32.52], [-3.9, 5.11, 32.53], [-2.15, 7.56, 32.26], [-8.49, -2.33, 32.25], [-7.0, -1.48, 31.03], [-1.5, 5.99, 31.03], [-9.86, 1.31, 29.98], [-8.58, -3.46, 30.04], [-6.3, -0.53, 28.68], [-1.54, 4.76, 28.68], [-8.48, -0.88, 28.58], [-3.0, 6.47, 28.59], [-8.48, -3.46, 27.34], [-9.77, 1.31, 27.29], [-6.92, 2.6, 39.01], [-9.17, 4.52, 39.01], [-8.92, 2.56, 38.51], [-5.51, 3.99, 38.5], [-2.44, 9.67, 37.67], [-6.9, 5.22, 37.68], [-8.38, 3.23, 36.47], [-5.5, 3.13, 36.47], [-10.04, 3.27, 35.18], [-6.84, 4.12, 35.17], [-6.97, 1.15, 35.07], [-6.23, -5.13, 35.07], [-5.46, 3.04, 33.76], [-8.3, 3.28, 33.77], [-6.79, 5.19, 32.52], [-2.33, 9.62, 32.51], [-8.91, 4.86, 32.24], [-6.93, 2.18, 32.25], [-5.44, 3.02, 31.03], [-8.28, 3.26, 31.03], [-6.21, -5.03, 30.01], [-7.02, 1.03, 30.01], [-4.74, 3.98, 28.7], [-8.31, 2.0, 28.6], [-6.91, 3.59, 28.57], [-9.78, 3.75, 28.59], [-6.9, 1.0, 27.32], [-6.12, -5.09, 27.31]], "largest_force_eV_per_A": 0.039}, "notes_on_the_results": {"warnings": ["The comparison with measurements had no search of the whole zone, and took every spin–orbit shift from r²SCAN, so it doesn't test how the edges of PbF₂ are found here."]}, "run_times": ["structure search with the learned potential PET-MAD and D3 (238 atoms): 1,165 s on 16 vCPUs (AMD EPYC).", "r²SCAN+rVV10 potentials and edges of a bulk crystal in our DFT code (3 atoms): 5 s on 16 vCPUs (AMD EPYC).", "HSE06 band edges of a bulk crystal in our DFT code (3 atoms): 6 s on 16 vCPUs (AMD EPYC).", "r²SCAN+rVV10 relaxation of a slab in our DFT code, 7 runs (112 to 238 atoms): 125 to 3,766 s each on 16 vCPUs (AMD EPYC, Intel Xeon).", "r²SCAN+rVV10 single point of a slab in our DFT code, 3 runs (238 atoms): 484 to 1,234 s each on 60 vCPUs (AMD EPYC, Intel Xeon).", "r²SCAN+rVV10 single point of a slab in our DFT code, 4 runs (112 to 126 atoms): 156 to 596 s each on 16 vCPUs (Intel Xeon).", "HSE06 band edges of PbF₂, at listed points and over the zone, in our DFT code (3 atoms): 8 s on 16 vCPUs (AMD EPYC).", "HSE06 band edges of PbF₂ over the zone, without and with spin–orbit coupling, each started from r²SCAN, in our DFT code (3 atoms): 28 s on 16 vCPUs (Intel Xeon)."]}